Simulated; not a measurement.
{"subject": "Diffusion of Al in place of Ta, with one Ta vacancy, along the (11-21) twin boundary of TaN (WC type)", "series": ["Vacancies, alone or with a guest, diffusing along the (11-21) twin boundary of TaN (WC type), in which the moving element changes", "Diffusion of Al in place of Ta, with one Ta vacancy, along grain boundaries of TaN (WC type), in which the boundary changes"], "method": "Plane-wave PAW r²SCAN, at a cutoff of 510 eV, with no spin–orbit coupling, zero-point energy, tunnelling or entropy. The periodic cell has 176 sites and one defect, 8.2 Å from its images. Its size is fixed, as are the atoms at its second boundary, 14.7 Å away. The perfect crystal's cell has 128 sites, and meshes that are about as dense. The perfect crystal's lowest form was also relaxed in r²SCAN in a cell of 432 sites. That changes its lowest energy by -0.21 eV in r²SCAN, and the segregation energies count from there. PBEsol and RPBE take r²SCAN's change. The perfect crystal's barriers are still the smaller cell's. A learned potential proposed the defect's forms and the hops between them, some of several atoms at once, within about 4.5 Å of the boundary. An optimiser of ours then relaxed on r²SCAN's forces the forms that might be lowest, and the forms and saddles of the lowest routes, aiming at 0.03 eV/Å, on 6 k-points and with a Gaussian smearing of 0.25 eV. Those runs had no spin. Hops in which atoms pass from site to site in a ring round the cell were left out. Each relaxed hop was traced from end to end, in steps that move no atom by more than about 1 Å, so a short one may have no points but its ends and its top. No frequencies were calculated. Each energy is a single point on 31 k-points, with a search for lower electronic states, extrapolated from a smearing of 0.15 eV. There the program solves a few k-points and interpolates to the rest, and the search's trials take a coarser mesh. The other methods are such single points on r²SCAN's deciding structures, on 31 k-points, scaled to their own volume of TaN: PBEsol (480 eV, lengths × 0.9954) and RPBE (480 eV, lengths × 1.0098). Lengths, charges and moments are r²SCAN's. A route is a chain of hops that carries Al on without end, at least partly along the named direction, and its migration barrier is its highest point over that defect's lowest form. A guest and its vacancy or extra atom travel together, within about half the cell's width, so routes on which they part are left out. Of the host's atoms only Ta was sent from site to site, so forms and routes with antisites weren't sought, though any that turned up count. They could raise or lower the barrier. Each migration barrier counts from the lowest state in its own cell, so where the boundary binds the mover it can have a higher one than the crystal and still carry more.", "known_errors": "In random cases without a gap, a second search, twice as hard and on another potential, changed the easiest direction's value by 0.03 eV on average (2% of the mean value), and by over 0.1 eV in 4 of 32, and the other direction's by 0.02 eV on average (1% of the mean value), and by over 0.1 eV in 3 of 32. In tests, mostly of metals' grain boundaries, a new search in a cell of about twice the area changed the easiest direction's value by 0.15 eV on average (8% of the mean value), and by over 0.1 eV in 7 of 12, and the other direction's by 0.13 eV on average (6% of the mean value), and by over 0.1 eV in 3 of 11. One ordered boundary or interface at 0 K isn't a real one, which is more disordered and has many routes. ", "lab_check": "Too few measurements could be compared to pass or fail our migration barriers in conducting compounds. The mean error of r²SCAN was 1.56 eV for 3 loosely measured activation energies of guests in films of TiN (205% of their size, with all of ours too high). Such measurements disagree widely, and a film may have open gaps between its grains.", "clean_boundary": {"method": "r²SCAN", "crystal": "WC type", "disorientation_deg": 78.97, "energy_J_m2": 2.446, "excess_volume_A": 0.28, "roomiest_hole_radius_A": 1.85, "roomiest_hole_radius_in_the_bulk_A": 1.84, "repeat_in_coincidence_cells": 1, "found_by": "A search of 649 trials on interatomic potentials, ranked by the learned PET-MAD, varied the grains' slide, the boundary's number of atoms and its repeat, at the crystal's composition. r²SCAN relaxed the lowest candidates, and this is the lowest of those that ended soundly, or the simplest that ties with it."}, "doubts": ["Some of these results are doubtful; see the notes after them."], "in_the_perfect_crystal": [{"defect": "Al in place of Ta, with one Ta vacancy", "searched": {"PET-MAD": {"starts": 41, "forms": 24, "paths": 173}, "r²SCAN": {"forms": 8, "paths": 3, "further_tops_looked_at": 4}}, "forms": [{"form": "A", "Al": {"neighbours_A": {"N": [1.85, 1.85, 1.85]}, "next_atom_beyond_those_A": 3.12, "Voronoi_volume_A3": 13.0, "from_the_nearest_Ta_site_A": 1.1, "Bader_charge_e": 2.37, "moment_muB": -0.0}, "emptiest_Ta_site_before_it_was_emptied": {"neighbours_A": {"N": [2.23, 2.23, 2.23, 2.23, 2.23, 2.23]}, "next_atom_beyond_those_A": 2.88, "Voronoi_volume_A3": 10.8}, "nearest_atom_to_that_site_now_A": 1.79, "Al_to_that_A": 1.79, "over_the_lowest_form_eV": {"r²SCAN": 0.0}}, {"form": "B", "Al": {"neighbours_A": {"N": [2.14, 2.14, 2.22, 2.22, 2.28, 2.28]}, "next_atom_beyond_those_A": 2.79, "Voronoi_volume_A3": 10.7, "from_the_nearest_Ta_site_A": 0.14, "Bader_charge_e": 2.4}, "emptiest_Ta_site_before_it_was_emptied": {"neighbours_A": {"N": [2.23, 2.23, 2.23, 2.23, 2.23, 2.23]}, "next_atom_beyond_those_A": 2.88, "Voronoi_volume_A3": 10.8}, "nearest_atom_to_that_site_now_A": 2.32, "Al_to_that_A": 3.03, "over_the_lowest_form_eV": {"r²SCAN": 0.05}}], "main_hops": [{"hop": 1, "between_forms": ["B", "B"], "atoms_that_move_A": [["Al", 3.13]], "Al_at_the_top": {"neighbours_A": {"N": [1.83, 1.83]}, "next_atom_beyond_those_A": 2.47, "Voronoi_volume_A3": 12.4, "Bader_charge_e": 2.26, "moment_muB": 0.07}, "top_over_its_two_ends_eV": {"r²SCAN": [1.14, 1.14]}, "top_over_the_lowest_form_eV": {"r²SCAN": 1.19}}, {"hop": 2, "between_forms": ["B", "B"], "atoms_that_move_A": [["Ta", 2.77]], "Ta_at_the_top": {"neighbours_A": {"N": [1.94, 1.94]}, "next_atom_beyond_those_A": 2.55, "Voronoi_volume_A3": 12.9, "Bader_charge_e": 1.95, "moment_muB": 0.21}, "top_over_its_two_ends_eV": {"r²SCAN": [3.34, 3.34]}, "top_over_the_lowest_form_eV": {"r²SCAN": 3.39}}], "lowest_route_in_any_direction": {"hops_in_a_repeat": 4, "repeat_A": 2.94, "highest_hop": 2, "migration_barrier_eV": {"r²SCAN": 3.39, "PBEsol": 3.39, "RPBE": 3.16}}}], "at_the_boundary": [{"defect": "Al in place of Ta, with one Ta vacancy", "searched": {"PET-MAD": {"starts": 89, "forms": 76, "paths": 392}, "r²SCAN": {"forms": 13, "paths": 8, "further_tops_looked_at": 5}}, "forms": [{"form": "A", "Al": {"height_A": 0.92, "neighbours_A": {"N": [1.99, 2.08, 2.16, 2.16]}, "next_atom_beyond_those_A": 2.68, "Voronoi_volume_A3": 11.4, "from_the_nearest_Ta_site_A": 0.22, "Bader_charge_e": 2.21}, "emptiest_Ta_site_before_it_was_emptied": {"height_A": 2.08, "neighbours_A": {"N": [2.17, 2.23, 2.23, 2.24, 2.25, 2.4]}, "next_atom_beyond_those_A": 2.86, "Voronoi_volume_A3": 11.1}, "nearest_atom_to_that_site_now_A": 2.27, "Al_to_that_A": 2.99, "over_the_lowest_form_eV": {"r²SCAN": 0.0}}, {"form": "B", "Al": {"height_A": 0.85, "neighbours_A": {"N": [1.93, 2.08, 2.21, 2.28]}, "next_atom_beyond_those_A": 2.82, "Voronoi_volume_A3": 12.1, "from_the_nearest_Ta_site_A": 0.19, "Bader_charge_e": 2.07, "moment_muB": 0.01}, "emptiest_Ta_site_before_it_was_emptied": {"height_A": 2.08, "neighbours_A": {"N": [2.17, 2.23, 2.23, 2.24, 2.25, 2.4]}, "next_atom_beyond_those_A": 2.86, "Voronoi_volume_A3": 11.1}, "nearest_atom_to_that_site_now_A": 2.24, "Al_to_that_A": 2.69, "over_the_lowest_form_eV": {"r²SCAN": 0.37}}, {"form": "C", "Al": {"height_A": 0.02, "neighbours_A": {"N": [1.89, 1.9, 1.91]}, "next_atom_beyond_those_A": 2.46, "Voronoi_volume_A3": 11.6, "from_the_nearest_Ta_site_A": 1.27, "moment_muB": 0.02}, "emptiest_Ta_site_before_it_was_emptied": {"height_A": 0.83, "neighbours_A": {"N": [2.11, 2.2, 2.21, 2.23, 2.39]}, "next_atom_beyond_those_A": 2.73, "Voronoi_volume_A3": 11.6}, "nearest_atom_to_that_site_now_A": 2.15, "Al_to_that_A": 2.5, "over_the_lowest_form_eV": {"r²SCAN": 0.55}}, {"form": "D", "Al": {"height_A": 0.9, "neighbours_A": {"N": [1.97, 2.08, 2.23, 2.4]}, "next_atom_beyond_those_A": 2.69, "Voronoi_volume_A3": 11.7, "from_the_nearest_Ta_site_A": 0.32, "Bader_charge_e": 2.12, "moment_muB": -0.0}, "emptiest_Ta_site_before_it_was_emptied": {"height_A": 0.83, "neighbours_A": {"N": [2.11, 2.2, 2.21, 2.23, 2.39]}, "next_atom_beyond_those_A": 2.73, "Voronoi_volume_A3": 11.6}, "nearest_atom_to_that_site_now_A": 2.23, "Al_to_that_A": 3.47, "over_the_lowest_form_eV": {"r²SCAN": 0.82}}, {"form": "E", "Al": {"height_A": 0.89, "neighbours_A": {"N": [1.98, 2.04, 2.07, 2.29]}, "next_atom_beyond_those_A": 2.7, "Voronoi_volume_A3": 11.4, "from_the_nearest_Ta_site_A": 0.27, "Bader_charge_e": 2.15, "moment_muB": -0.0}, "emptiest_Ta_site_before_it_was_emptied": {"height_A": 0.83, "neighbours_A": {"N": [2.11, 2.2, 2.21, 2.23, 2.39]}, "next_atom_beyond_those_A": 2.73, "Voronoi_volume_A3": 11.6}, "nearest_atom_to_that_site_now_A": 2.24, "Al_to_that_A": 3.96, "over_the_lowest_form_eV": {"r²SCAN": 0.88}}], "main_hops": [{"hop": 1, "between_forms": ["C", "E"], "atoms_that_move_A": [["Ta", 2.59], ["Al", 1.48]], "Al_at_the_top": {"height_A": 0.87, "neighbours_A": {"N": [1.99, 2.01, 2.18, 2.33]}, "next_atom_beyond_those_A": 2.7, "Voronoi_volume_A3": 11.5, "Bader_charge_e": 2.19}, "top_over_its_two_ends_eV": {"r²SCAN": [2.09, 1.75]}, "top_over_the_lowest_form_eV": {"r²SCAN": 2.63}}, {"hop": 2, "between_forms": ["B", "D"], "atoms_that_move_A": [["Ta", 2.89]], "Ta_at_the_top": {"height_A": 0.88, "neighbours_A": {"N": [1.99, 2.03]}, "next_atom_beyond_those_A": 2.25, "Voronoi_volume_A3": 13.0, "Bader_charge_e": 1.97, "moment_muB": 0.02}, "top_over_its_two_ends_eV": {"r²SCAN": [2.75, 2.31]}, "top_over_the_lowest_form_eV": {"r²SCAN": 3.12}}], "lowest_route_along_[1-100]": {"hops_in_a_repeat": 9, "repeat_A": {"[1-100]": 2.54, "[11-2-6]": 3.24}, "highest_hop": 2, "migration_barrier_eV": {"r²SCAN": 3.12, "PBEsol": 3.01, "RPBE": 2.84}}, "lowest_route_along_[11-2-6]": {"hops_in_a_repeat": 9, "repeat_A": {"[1-100]": 2.54, "[11-2-6]": 3.24}, "highest_hop": 2, "migration_barrier_eV": {"r²SCAN": 3.12, "PBEsol": 3.01, "RPBE": 2.84}}}], "result": {"in the perfect crystal": {"migration_barrier_eV": {"r²SCAN": 3.39, "PBEsol": 3.39, "RPBE": 3.16}}, "along [1-100]": {"migration_barrier_eV": {"r²SCAN": 3.12, "PBEsol": 3.01, "RPBE": 2.84}}, "along [11-2-6]": {"migration_barrier_eV": {"r²SCAN": 3.12, "PBEsol": 3.01, "RPBE": 2.84}}, "segregation_energy_eV_negative_if_bound": {"r²SCAN": -2.18, "PBEsol": -2.16, "RPBE": -1.96}, "easiest_top_over_the_lowest_state_in_the_perfect_crystal_eV": {"r²SCAN": 0.95, "PBEsol": 0.86, "RPBE": 0.88}, "easiest_direction_less_the_perfect_crystal_eV": {"r²SCAN": -0.27, "PBEsol": -0.38, "RPBE": -0.32}, "agreement": "The methods agree on the sign. In r²SCAN, PBEsol and RPBE the migration barrier is lower along the boundary. They span 0.11 eV, or 29% of the largest.", "with_the_segregation_energy_counted": {"about": "That difference plus the segregation energy is the change in the activation energy of the flux that this defect carries, while it's dilute and in equilibrium with the perfect crystal. A strongly bound one soon fills its sites, and then gains less. Another defect may carry more.", "easiest_direction_less_the_perfect_crystal_eV": {"r²SCAN": -2.44, "PBEsol": -2.54, "RPBE": -2.28}, "agreement": "The methods agree on the sign. In r²SCAN, PBEsol and RPBE that flux has a lower activation energy along the boundary. They span 0.26 eV, or 10% of the largest."}, "log10_rates": {"about": "The common logarithm of (kT/h) exp(−E/kT), per second, with that migration barrier as E. The prefactor is assumed, and entropies and correlation are left out, so it may be off by a few powers of ten. It's for a defect that is already there.", "at_100_C": {"easiest direction": {"r²SCAN": -29.2, "PBEsol": -27.8, "RPBE": -25.5, "spread": 3.7}, "perfect crystal": {"r²SCAN": -32.9, "PBEsol": -32.9, "RPBE": -29.8, "spread": 3.1}}, "at_400_C": {"easiest direction": {"r²SCAN": -10.2, "PBEsol": -9.4, "RPBE": -8.1, "spread": 2.1}, "perfect crystal": {"r²SCAN": -12.2, "PBEsol": -12.2, "RPBE": -10.5, "spread": 1.7}}}}, "structures": {"of": "Al in place of Ta, with one Ta vacancy, at the boundary, relaxed in r²SCAN", "cell_A": [[5.0862, 6.4738, 0.0], [-5.0862, 6.4738, 0.0], [0.0, 0.0, 29.3503]], "boundary_at_z_A": 14.68, "symbols": "N N N N N N N N N N N N Ta Ta Ta Ta Ta Ta Ta Ta N N N N N N N N N N N N N N N N N N N N N N N N N N N N N N N N N N N N N N N N N N N N N N N N N N N N N N N N N N N N N N N N N N N N N N N N N N N N Ta Ta Ta Ta Ta Ta Ta Ta Ta Ta Ta Ta Ta Ta Ta Ta Ta Ta Ta Ta Ta Ta Ta Ta Ta Ta Ta Ta Ta Ta Ta Ta Ta Ta Ta Ta Ta Ta Ta Ta Ta Ta Ta Ta Ta Ta Ta Ta Ta Ta Ta Ta Ta Ta Ta Ta Ta Ta Ta Ta Ta Ta Ta Ta Ta Ta Ta Ta Ta Ta Ta Ta Ta Ta Ta Ta Ta Ta Al", "lowest_form_A": [[0.0, 4.42, 0.0], [-0.19, 1.8, 1.52], [0.19, 1.8, 27.83], [-2.54, 7.65, 0.0], [-2.73, 5.04, 1.52], [-2.36, 5.04, 27.83], [2.54, 7.65, 0.0], [2.36, 5.04, 1.52], [2.73, 5.04, 27.83], [-0.0, 10.89, 0.0], [-0.19, 8.28, 1.52], [0.19, 8.28, 27.83], [1.46, 3.14, 0.83], [-1.46, 3.14, 28.52], [-1.08, 6.38, 0.83], [-4.0, 6.38, 28.52], [4.0, 6.38, 0.83], [1.08, 6.38, 28.52], [1.46, 9.62, 0.83], [-1.46, 9.62, 28.52], [-0.18, 5.74, 2.75], [-0.18, 3.16, 4.08], [-0.17, 0.58, 5.39], [-0.17, 4.48, 6.7], [-0.17, 1.9, 8.02], [-0.18, 5.81, 9.32], [-0.19, 3.22, 10.63], [-0.18, 0.67, 11.93], [-0.2, 4.58, 13.22], [-0.07, 2.09, 14.66], [0.16, 4.77, 16.19], [0.18, 0.81, 17.38], [0.17, 3.36, 18.7], [0.16, 5.92, 20.03], [0.17, 2.0, 21.33], [0.17, 4.57, 22.65], [0.17, 0.65, 23.96], [0.18, 3.21, 25.27], [0.18, 5.77, 26.6], [-2.73, 8.98, 2.75], [-2.72, 6.4, 4.08], [-2.72, 3.82, 5.39], [-2.72, 7.72, 6.7], [-2.72, 5.14, 8.01], [-2.71, 9.04, 9.35], [-2.71, 6.5, 10.64], [-2.76, 3.9, 11.94], [-2.81, 7.85, 13.25], [-2.51, 5.38, 14.65], [-2.38, 8.02, 16.17], [-2.37, 4.04, 17.38], [-2.37, 6.6, 18.71], [-2.38, 9.16, 20.02], [-2.38, 5.24, 21.34], [-2.37, 7.8, 22.65], [-2.37, 3.89, 23.96], [-2.37, 6.45, 25.27], [-2.36, 9.01, 26.6], [2.36, 8.98, 2.75], [2.37, 6.4, 4.08], [2.37, 3.82, 5.39], [2.37, 7.72, 6.7], [2.37, 5.14, 8.01], [2.38, 9.03, 9.32], [2.37, 6.45, 10.64], [2.24, 3.93, 11.96], [2.3, 7.88, 13.15], [2.61, 5.42, 14.77], [2.69, 8.0, 16.19], [2.72, 4.03, 17.36], [2.72, 6.6, 18.72], [2.71, 9.16, 20.03], [2.71, 5.24, 21.34], [2.71, 7.8, 22.65], [2.71, 3.89, 23.96], [2.72, 6.45, 25.27], [2.73, 9.01, 26.6], [-0.18, 12.22, 2.75], [-0.18, 9.64, 4.08], [-0.17, 7.06, 5.39], [-0.17, 10.96, 6.7], [-0.18, 8.37, 8.01], [-0.17, 12.27, 9.34], [-0.12, 9.69, 10.53], [-0.12, 7.05, 11.88], [-0.17, 11.14, 13.25], [0.07, 8.55, 14.85], [0.17, 11.21, 16.18], [0.17, 7.27, 17.42], [0.17, 9.83, 18.72], [0.17, 12.4, 20.02], [0.17, 8.48, 21.34], [0.17, 11.04, 22.65], [0.17, 7.12, 23.96], [0.18, 9.68, 25.27], [0.18, 12.24, 26.6], [-1.03, 3.79, 2.09], [1.52, 4.46, 3.42], [-1.02, 5.11, 4.73], [-1.02, 2.53, 6.05], [1.52, 3.19, 7.36], [-1.02, 3.85, 8.67], [-1.01, 1.25, 10.0], [1.54, 1.98, 11.36], [-1.06, 2.64, 12.6], [-1.48, 3.45, 15.43], [1.02, 2.78, 16.67], [-1.53, 2.08, 18.05], [1.01, 1.41, 19.35], [1.02, 3.96, 20.68], [-1.53, 3.29, 21.99], [1.02, 2.61, 23.3], [1.02, 5.17, 24.62], [-1.52, 4.5, 25.93], [1.03, 3.81, 27.27], [-3.57, 7.03, 2.09], [-1.02, 7.7, 3.42], [-3.56, 8.35, 4.73], [-3.56, 5.77, 6.05], [-1.02, 6.43, 7.36], [-3.56, 7.09, 8.69], [-3.57, 4.51, 9.98], [-1.02, 5.18, 11.31], [-3.57, 5.88, 12.63], [-1.11, 6.76, 13.77], [-4.0, 6.66, 15.46], [-1.52, 6.0, 16.72], [-4.08, 5.31, 18.06], [-1.53, 4.64, 19.36], [-1.53, 7.2, 20.68], [-4.07, 6.52, 21.99], [-1.53, 5.85, 23.3], [-1.52, 8.41, 24.62], [-4.07, 7.74, 25.93], [-1.51, 7.05, 27.27], [1.51, 7.03, 2.09], [4.07, 7.7, 3.42], [1.52, 8.35, 4.73], [1.52, 5.77, 6.05], [4.07, 6.43, 7.36], [1.52, 7.08, 8.67], [1.51, 4.51, 10.0], [4.05, 5.05, 11.35], [1.49, 5.82, 12.63], [4.03, 6.55, 13.84], [1.08, 6.64, 15.49], [3.56, 5.99, 16.72], [1.0, 5.3, 18.07], [3.56, 4.64, 19.36], [3.56, 7.2, 20.68], [1.01, 6.52, 21.99], [3.56, 5.85, 23.3], [3.56, 8.41, 24.62], [1.02, 7.74, 25.93], [3.57, 7.05, 27.27], [-1.03, 10.26, 2.09], [1.52, 10.94, 3.42], [-1.02, 11.59, 4.73], [-1.02, 9.01, 6.05], [1.53, 9.66, 7.35], [-1.01, 10.32, 8.67], [-0.98, 7.76, 10.0], [1.5, 8.39, 11.26], [1.37, 9.75, 13.84], [-1.46, 9.86, 15.38], [1.01, 9.23, 16.76], [-1.54, 8.56, 18.04], [1.01, 7.87, 19.38], [1.01, 10.44, 20.68], [-1.53, 9.76, 21.99], [1.02, 9.08, 23.3], [1.02, 11.64, 24.62], [-1.52, 10.97, 25.93], [1.03, 10.28, 27.27], [1.34, 3.16, 13.76]], "top_of_the_easiest_route_A": [[0.0, 4.42, 0.0], [-0.19, 1.8, 1.52], [0.19, 1.8, 27.83], [-2.54, 7.65, 0.0], [-2.73, 5.04, 1.52], [-2.36, 5.04, 27.83], [2.54, 7.65, 0.0], [2.36, 5.04, 1.52], [2.73, 5.04, 27.83], [0.0, 10.89, 0.0], [-0.19, 8.28, 1.52], [0.19, 8.28, 27.83], [1.46, 3.14, 0.83], [-1.46, 3.14, 28.52], [-1.08, 6.38, 0.83], [-4.0, 6.38, 28.52], [4.0, 6.38, 0.83], [1.08, 6.38, 28.52], [1.46, 9.62, 0.83], [-1.46, 9.62, 28.52], [-0.18, 5.76, 2.75], [-0.17, 3.19, 4.07], [-0.16, 0.61, 5.38], [-0.16, 4.53, 6.69], [-0.16, 1.94, 8.0], [-0.15, 5.86, 9.32], [-0.11, 3.3, 10.53], [-0.1, 0.65, 11.86], [-0.08, 4.8, 13.2], [0.06, 2.07, 14.72], [0.26, 4.74, 16.2], [0.16, 0.76, 17.39], [0.15, 3.29, 18.7], [0.15, 5.87, 20.05], [0.16, 1.95, 21.34], [0.16, 4.53, 22.66], [0.16, 0.62, 23.97], [0.17, 3.19, 25.28], [0.18, 5.76, 26.6], [-2.72, 8.99, 2.75], [-2.71, 6.42, 4.08], [-2.71, 3.85, 5.38], [-2.7, 7.76, 6.69], [-2.7, 5.19, 8.0], [-2.69, 9.09, 9.31], [-2.68, 6.51, 10.6], [-2.74, 4.0, 12.02], [-2.72, 7.86, 13.06], [-2.56, 5.29, 14.55], [-2.43, 7.93, 16.16], [-2.43, 3.96, 17.52], [-2.39, 6.52, 18.71], [-2.39, 9.1, 20.02], [-2.39, 5.2, 21.35], [-2.39, 7.76, 22.65], [-2.38, 3.86, 23.97], [-2.37, 6.43, 25.28], [-2.36, 8.99, 26.6], [2.36, 8.99, 2.75], [2.37, 6.42, 4.08], [2.38, 3.85, 5.38], [2.38, 7.76, 6.7], [2.39, 5.19, 8.01], [2.4, 9.09, 9.35], [2.39, 6.57, 10.65], [2.33, 3.94, 11.95], [2.45, 8.09, 13.26], [2.65, 5.46, 14.72], [2.6, 7.83, 16.29], [2.7, 3.97, 17.4], [2.71, 6.53, 18.74], [2.7, 9.1, 20.05], [2.7, 5.19, 21.35], [2.7, 7.76, 22.66], [2.71, 3.85, 23.97], [2.71, 6.42, 25.28], [2.72, 8.99, 26.6], [-0.18, 12.23, 2.75], [-0.17, 9.66, 4.08], [-0.16, 7.09, 5.38], [-0.16, 11.0, 6.69], [-0.15, 8.42, 8.01], [-0.16, 12.33, 9.3], [-0.16, 9.76, 10.62], [-0.14, 7.21, 11.94], [-0.22, 11.19, 13.14], [-0.1, 8.5, 14.68], [0.2, 11.11, 16.12], [0.12, 7.18, 17.43], [0.14, 9.77, 18.73], [0.15, 12.34, 20.03], [0.15, 8.43, 21.35], [0.16, 11.0, 22.66], [0.16, 7.09, 23.97], [0.17, 9.66, 25.28], [0.18, 12.23, 26.6], [-1.03, 3.8, 2.08], [1.53, 4.48, 3.42], [-1.01, 5.14, 4.73], [-1.01, 2.57, 6.04], [1.54, 3.24, 7.34], [-0.99, 3.9, 8.66], [-0.97, 1.35, 9.99], [1.52, 1.99, 11.23], [-1.05, 0.25, 13.8], [-1.26, 3.31, 13.8], [0.96, 2.76, 16.63], [-1.58, 2.02, 18.05], [0.99, 1.35, 19.35], [1.0, 3.9, 20.69], [-1.54, 3.24, 22.0], [1.01, 2.57, 23.31], [1.01, 5.14, 24.62], [-1.53, 4.48, 25.93], [1.03, 3.8, 27.27], [-3.57, 7.04, 2.08], [-1.01, 7.72, 3.42], [-3.55, 8.38, 4.73], [-3.55, 5.8, 6.04], [-1.0, 6.47, 7.35], [-3.54, 7.13, 8.65], [-3.54, 4.57, 9.98], [-0.99, 5.18, 11.29], [-3.57, 5.92, 12.57], [-1.08, 6.59, 13.85], [-4.01, 6.56, 15.48], [-1.51, 5.8, 16.73], [-4.08, 5.23, 18.07], [-1.55, 4.58, 19.38], [-1.55, 7.14, 20.68], [-4.08, 6.48, 22.0], [-1.54, 5.81, 23.31], [-1.53, 8.38, 24.62], [-4.07, 7.72, 25.93], [-1.52, 7.04, 27.27], [1.52, 7.04, 2.08], [4.07, 7.72, 3.42], [1.53, 8.38, 4.73], [1.54, 5.81, 6.04], [4.08, 6.47, 7.35], [1.55, 7.15, 8.69], [1.54, 4.57, 9.97], [4.08, 5.24, 11.27], [1.55, 5.94, 12.66], [1.08, 6.56, 15.53], [3.56, 5.94, 16.72], [1.0, 5.24, 18.09], [3.54, 4.57, 19.37], [3.55, 7.15, 20.69], [1.0, 6.48, 22.0], [3.55, 5.81, 23.31], [3.55, 8.38, 24.62], [1.01, 7.72, 25.93], [3.57, 7.04, 27.27], [-1.03, 10.27, 2.08], [1.53, 10.95, 3.42], [-1.01, 11.61, 4.73], [-1.0, 9.04, 6.04], [1.54, 9.71, 7.36], [-1.0, 10.38, 8.66], [-0.99, 7.8, 9.98], [1.55, 8.52, 11.37], [-1.05, 9.15, 12.58], [1.25, 9.92, 13.98], [-1.51, 9.84, 15.48], [1.05, 9.14, 16.77], [-1.56, 8.47, 18.04], [1.0, 7.81, 19.38], [1.0, 10.38, 20.69], [-1.54, 9.71, 22.0], [1.01, 9.05, 23.31], [1.01, 11.62, 24.62], [-1.53, 10.96, 25.93], [1.03, 10.28, 27.27], [1.56, 3.08, 13.79]]}, "notes_on_the_results": {"doubts": ["For Al in place of Ta, with one Ta vacancy, in the perfect crystal: the final single point at its lowest form is magnetic, which lowers it by 0.06 eV in r²SCAN, and it wasn't relaxed in that state.", "For Al in place of Ta, with one Ta vacancy, in the perfect crystal: the final single point at its highest point in any direction is magnetic, which lowers it by 0.09 eV in r²SCAN, and it wasn't relaxed in that state."]}, "run_times": ["search for forms and paths on the learned potential PET-MAD (175 atoms): 3,096 s on 16 vCPUs (AMD EPYC).", "r²SCAN relaxations of forms, paths and saddles in the DFT code, in which at least one calculation stopped for want of memory, 23 runs: 517 to 936 s each on 8 vCPUs (AMD EPYC, AMD EPYC 9755, Intel Xeon, Intel Xeon 6975P-C).", "r²SCAN relaxations of forms, paths and saddles in the DFT code, 23 runs (175 atoms): 374 to 4,969 s each on 16 vCPUs (AMD EPYC, AMD EPYC 9755, Intel Xeon, Intel Xeon 6975P-C).", "search for forms and paths on the learned potential PET-MAD, 12 runs (127 to 175 atoms): 2 to 1,757 s each on 8 vCPUs (AMD EPYC, Intel Xeon).", "r²SCAN relaxations of forms, paths and saddles in the DFT code, 18 runs (127 to 175 atoms): 226 to 2,984 s each on 8 vCPUs (AMD EPYC, AMD EPYC 9755, Intel Xeon).", "r²SCAN single point, with a search for lower electronic states, in the DFT code, 14 runs (127 to 432 atoms): 59 to 420 s each on one H100.", "PBEsol stresses of the perfect crystal, for its lattice, in the DFT code (2 atoms): 7 s on 16 vCPUs (AMD EPYC).", "PBEsol single point, with a search for lower electronic states, in the DFT code, 5 runs (127 to 175 atoms): 27 to 43 s each on one H100.", "RPBE stresses of the perfect crystal, for its lattice, in the DFT code (2 atoms): 10 s on 16 vCPUs (AMD EPYC).", "RPBE single point, with a search for lower electronic states, in the DFT code, 5 runs (127 to 175 atoms): 35 to 104 s each on one H100.", "r²SCAN single point, with a search for lower electronic states, in the DFT code, 2 runs (128 to 176 atoms): 491 to 1,154 s each on 16 vCPUs (AMD EPYC, Intel Xeon).", "PBEsol single point, with a search for lower electronic states, in the DFT code, 2 runs (128 to 176 atoms): 308 to 2,085 s each on 16 vCPUs (AMD EPYC, AMD EPYC 9755).", "RPBE single point, with a search for lower electronic states, in the DFT code, 2 runs (128 to 176 atoms): 261 to 969 s each on 16 vCPUs (AMD EPYC, Intel Xeon 6975P-C).", "r²SCAN relaxation (127 atoms): 360 s on 8 vCPUs (Intel Xeon).", "r²SCAN relaxation (431 atoms): 41 s on one H100."]}